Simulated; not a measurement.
{"material": "Fm-3m Pt(111) on P4₂/mcm AgTaF₆(102)", "family": "metals on semiconductors and insulators", "design": {"substrate": "AgTaF6", "film": "Pt", "fit": 1}, "method": "One abrupt interface between two stoichiometric slabs in vacuum, at 0 K, with the film strained to the substrate. Indices are on the axes of each space group's standard setting. Each crystal was relaxed beforehand in r²SCAN+rVV10 in VASP. The learned potential PET-MAD ranked its faces and endings, and with D3 chose the arrangement, and but for magnetic metals and some other magnets set the film's thinning and inner displacements and each slab's far face, which DFT holds as they are. r²SCAN+rVV10 in our DFT code (PAW, 480 eV, dipole correction) relaxed up to 6 Å on each side of the interface, and the same atoms of each slab alone, for up to three pairs of endings. The values are those of the pair with the highest work of separation less the cost of its two cuts, which is the potential's less what the bare slabs gain in DFT. Band edges are those of the unstrained bulk crystals in HSE06, plus any spin–orbit shift from r²SCAN in VASP, lined up by the atoms' potentials in each slab's middle, and followed to the interface along any field there.", "check_against_measurements": {"summary": "The barriers were compared with published measurements on 249 pairs, whatever face was measured and with a pair's two barriers related by its measured gap, and were 0.45 eV off for electrons and 0.53 for holes (root mean square), with the largest misses on wide gaps. Their differences between two substrates under one metal beat predicting none, though for electrons only narrowly without the gaps of over 5 eV, but those between two metals on one substrate didn't: they were 0.44 eV off against 0.38, though 70% of those measured at 0.2 eV or more had the right sign. The works were compared with those of 62 pairs, mostly from liquid drops on ceramics or glass and then raised by 28% (the median by which the solid metals' calculated surface energies exceed their liquids' measured surface tensions), and were 0.76 J/m² too high on average, most of all on nitrides, SiC and diamond, and their differences were worse than predicting none (1.04 against 0.54 J/m²). The dipole is unchecked. Where two metals' barriers were calculated to differ by 0.65 eV or more, the measured difference was typically a third of that, so a ranking of metals is the calculation's, and may not hold in real contacts. The 25 electron barriers that were calculated at 0.6 eV or less, with 1.5 eV or more for holes, were 0.5 eV too low on average. About a fifth of the library was added after this comparison: most of its magnets, ordered alloys and semimetals, every crystal of over 24 atoms, and those with Pr, Nd or a noble gas. Eleven electron barriers with those metals, seven of them Cr's, were then 0.77 eV off, or 0.43 without Cr on BN, which was 2.2 eV too low. Three more were stopped unfinished.", "properties": {"electron barrier": {"bar": "missed, with an error in a change of substrate of 0.63 eV, against a bar of 0.40 and 1.31 for predicting no change", "least_change_taken_as_resolved": "0.65 eV"}, "hole barrier": {"bar": "missed, with an error in a change of substrate of 0.80 eV, against a bar of 0.40 and 1.71 for predicting no change", "least_change_taken_as_resolved": "0.8 eV"}}, "failed": {"a barrier's change between two metals on one substrate": "an error of 0.44 eV, against a bar of 0.40 and 0.38 for predicting no change", "work of separation": "an error in a change of 1.04 J/m², against a bar of 0.45 and 0.54 for predicting no change"}}, "known_limit": "Against measurements of liquid metals on crystals with a gap, this method's works of separation did worse than predicting no change. They are those of ideal, clean faces, and can be many times the measured ones, above all on diamond, SiC and nitrides.", "warnings": ["Nothing tests how far the two crystals would react in time, or whether this interface could be grown. Other faces, endings or oxygen contents can give very different values."], "caution": "Some of these results are doubtful; see the notes after them.", "substrate": {"formula": "AgTaF6", "space_group": "P4_2/mcm", "lattice_lengths_A": [4.951, 4.951, 9.277], "face": "(102)", "cells_in_the_ending": 1, "outer_planes_before_relaxing": "F₂, F₂ at 0.7 Å, F₂ at 1.3 Å, Ag₂Ta₂ at 1.6 Å (the cut goes through a plane of F₄, and leaves it partly filled, with F₂)", "on_the_relaxed_bare_face": "each element's outermost atom lies at a depth of 0.0 Å for F, 1.6 Å for Ta and 2.0 Å for Ag", "hse06_gap_eV": 5.2, "r2scan_rvv10_gap_without_spin_orbit_coupling_eV": 3.81, "spin_orbit_coupling_included": true, "bare_ionisation_energy_eV": 8.58, "bare_electron_affinity_eV": 3.38}, "film": {"formula": "Pt", "space_group": "Fm-3m", "lattice_lengths_A": [3.935, 3.935, 3.935], "face": "(111)", "cells_in_the_ending": 1, "outer_planes_before_relaxing": "Pt, Pt at 2.3 Å", "note": "The lattice lengths are the unstrained crystal's, and the bare levels the strained film's.", "bare_work_function_eV": 5.84}, "fit": "10 cells of Pt(111) on 1 of AgTaF₆(102), with [1-21] along [010], in 67.2 Å² and 156 atoms; the film is strained by +2.7% and −2.5% in the plane and −0.1% along its normal", "values": {"electron_barrier_eV": 3.9, "hole_barrier_eV": 1.3, "work_of_separation_J_per_m2": 0.76, "shortest_distance_across_A": 2.35, "interface_dipole_eV": -1.44}, "standard_errors": {}, "definitions": {"electron_barrier_eV": "The substrate's conduction edge less the Fermi level.", "hole_barrier_eV": "The Fermi level less the substrate's valence edge.", "work_of_separation_J_per_m2": "The energy to part the interface into two relaxed slabs, with the film still strained.", "shortest_distance_across_A": "The shortest distance between an atom of the substrate and one of the film.", "interface_dipole_eV": "How far joining raises the film's levels against the substrate's, from where a common vacuum level puts them."}, "search": ["the learned potential PET-MAD, with D3's dispersion, relaxed 32 placings, and has a work of separation of 0.75 J/m² for this one", "AgTaF₆ ends, before relaxing and in one cell of its face, in F₂, F₂ at 0.7 Å, F₂ at 1.3 Å, Ag₂Ta₂ at 1.6 Å (the cut goes through a plane of F₄, and leaves it partly filled, with F₂)"], "other_endings": [], "bonding": "shortest distance across 2.35 Å (Pt–F, the film's atom first); contacts within 1.17 times their covalent radii and 0.7 Å of both atoms' shortest: Pt–Ag 8.9 per nm² at 2.73–2.82 Å", "structure": {"cell_A": [[4.951, 0.0, 0.0], [0.0, 13.568, 0.0], [0.0, 0.0, 48.0]], "symbols": "F F F F F F Ag Ag Ta Ta F F F F F F F F F F F F Ag Ag Ta Ta F F F F F F F F F F F F Ag Ag Ta Ta F F F F F F F F F F F F Ag Ag Ta Ta F F F F F F F F F F F F Ag Ag Ta Ta F F F F F F F F F F F F Ag Ag Ta Ta F F F F F F Pt Pt Pt Pt Pt Pt Pt Pt Pt Pt Pt Pt Pt Pt Pt Pt Pt Pt Pt Pt Pt Pt Pt Pt Pt Pt Pt Pt Pt Pt Pt Pt Pt Pt Pt Pt Pt Pt Pt Pt Pt Pt Pt Pt Pt Pt Pt Pt Pt Pt Pt Pt Pt Pt Pt Pt Pt Pt Pt Pt", "substrate_atoms": 96, "positions_from_the_learned_potential_A": [[3.42, 0.68, 7.15], [1.53, 7.42, 7.13], [3.65, 5.95, 8.13], [1.32, 12.75, 8.13], [3.52, 8.76, 8.3], [1.43, 1.98, 8.33], [0.07, 3.77, 9.1], [4.86, 10.54, 9.11], [2.42, 7.25, 8.76], [2.53, 0.47, 8.78], [1.27, 5.82, 9.3], [3.7, 12.61, 9.29], [1.17, 8.45, 9.62], [3.79, 1.66, 9.65], [1.62, 0.42, 10.47], [3.34, 7.22, 10.46], [3.35, 4.4, 10.67], [1.6, 11.18, 10.67], [3.87, 9.95, 11.42], [1.07, 3.18, 11.42], [3.44, 12.54, 12.06], [1.52, 5.77, 12.06], [4.87, 7.54, 12.2], [0.06, 0.76, 12.19], [2.49, 10.92, 12.34], [2.46, 4.14, 12.34], [1.54, 9.29, 12.57], [3.41, 2.51, 12.57], [1.12, 11.87, 13.26], [3.83, 5.08, 13.26], [1.52, 3.88, 13.97], [3.44, 10.66, 13.97], [3.44, 7.92, 14.09], [1.52, 1.14, 14.09], [3.83, 13.5, 14.79], [1.12, 6.72, 14.79], [3.44, 2.54, 15.4], [1.52, 9.32, 15.4], [0.0, 11.1, 15.72], [0.0, 4.32, 15.72], [2.48, 0.92, 15.72], [2.48, 7.71, 15.72], [1.52, 12.88, 16.04], [3.44, 6.09, 16.04], [1.12, 1.91, 16.64], [3.83, 8.7, 16.64], [1.52, 7.49, 17.35], [3.44, 0.71, 17.35], [3.44, 11.54, 17.47], [1.52, 4.75, 17.47], [3.83, 3.55, 18.18], [1.12, 10.33, 18.18], [3.44, 6.15, 18.78], [1.52, 12.94, 18.78], [0.0, 1.14, 19.1], [0.0, 7.93, 19.1], [2.48, 4.54, 19.1], [2.48, 11.32, 19.1], [1.52, 2.92, 19.42], [3.44, 9.7, 19.42], [1.12, 5.52, 20.03], [3.83, 12.31, 20.03], [1.52, 11.11, 20.74], [3.44, 4.32, 20.74], [3.44, 1.58, 20.86], [1.52, 8.36, 20.86], [3.83, 7.16, 21.56], [1.12, 0.38, 21.56], [3.64, 9.76, 21.99], [1.31, 2.97, 22.0], [0.02, 4.97, 22.4], [4.94, 11.76, 22.41], [2.55, 8.28, 22.49], [2.4, 1.49, 22.49], [1.56, 6.7, 22.95], [3.39, 13.48, 22.94], [1.28, 9.46, 23.25], [3.68, 2.67, 23.25], [1.5, 1.33, 24.13], [3.45, 8.13, 24.13], [3.65, 5.42, 24.43], [1.3, 12.18, 24.47], [3.7, 10.96, 24.51], [1.25, 4.2, 24.5], [3.51, 13.35, 25.8], [1.45, 6.57, 25.82], [0.31, 8.18, 27.24], [4.42, 1.41, 27.29], [2.54, 11.69, 25.79], [2.43, 4.92, 25.77], [1.61, 10.06, 26.15], [3.37, 3.29, 26.1], [1.41, 12.56, 27.11], [3.6, 5.77, 27.07], [1.24, 4.3, 27.17], [3.77, 11.11, 27.17], [1.98, 10.99, 40.87], [2.81, 9.63, 38.58], [1.17, 12.34, 36.34], [2.01, 10.99, 34.1], [2.82, 9.62, 31.82], [1.09, 9.57, 29.53], [1.98, 0.13, 40.87], [2.81, 12.34, 38.58], [1.17, 1.49, 36.34], [2.02, 0.13, 34.09], [2.85, 12.33, 31.85], [1.06, 12.29, 29.57], [4.45, 12.34, 40.87], [0.33, 10.98, 38.58], [3.65, 0.13, 36.34], [4.49, 12.34, 34.11], [0.37, 10.97, 31.84], [3.54, 10.91, 29.56], [1.98, 2.85, 40.87], [2.81, 1.49, 38.58], [1.17, 4.2, 36.34], [2.02, 2.85, 34.09], [2.79, 1.47, 31.85], [1.15, 1.43, 29.51], [4.45, 1.49, 40.87], [0.33, 0.13, 38.58], [3.65, 2.84, 36.34], [4.5, 1.49, 34.08], [0.34, 0.12, 31.85], [3.57, 0.07, 29.56], [1.98, 5.56, 40.87], [2.81, 4.2, 38.58], [1.17, 6.91, 36.34], [2.01, 5.56, 34.1], [2.85, 4.19, 31.84], [1.05, 4.13, 29.57], [4.45, 4.2, 40.87], [0.33, 2.84, 38.58], [3.65, 5.56, 36.34], [4.49, 4.2, 34.1], [0.35, 2.84, 31.84], [3.56, 2.8, 29.54], [1.98, 8.27, 40.87], [2.81, 6.91, 38.58], [1.17, 9.63, 36.34], [2.02, 8.28, 34.07], [2.81, 6.9, 31.84], [1.11, 6.86, 29.55], [4.45, 6.92, 40.87], [0.33, 5.56, 38.58], [3.65, 8.27, 36.34], [4.49, 6.92, 34.09], [0.37, 5.54, 31.85], [3.55, 5.52, 29.57], [4.45, 9.63, 40.87], [0.33, 8.27, 38.58], [3.65, 10.99, 36.34], [4.49, 9.64, 34.08], [0.31, 8.26, 31.85], [3.56, 8.22, 29.49]], "relaxed_positions_A": [[3.42, 0.68, 7.15], [1.53, 7.42, 7.13], [3.65, 5.95, 8.13], [1.32, 12.75, 8.13], [3.52, 8.76, 8.3], [1.43, 1.98, 8.33], [0.07, 3.77, 9.1], [4.86, 10.54, 9.11], [2.42, 7.25, 8.76], [2.53, 0.47, 8.78], [1.27, 5.82, 9.3], [3.7, 12.61, 9.29], [1.17, 8.45, 9.62], [3.79, 1.66, 9.65], [1.62, 0.42, 10.47], [3.34, 7.22, 10.46], [3.35, 4.4, 10.67], [1.6, 11.18, 10.67], [3.87, 9.95, 11.42], [1.07, 3.18, 11.42], [3.44, 12.54, 12.06], [1.52, 5.77, 12.06], [4.87, 7.54, 12.2], [0.06, 0.76, 12.19], [2.49, 10.92, 12.34], [2.46, 4.14, 12.34], [1.54, 9.29, 12.57], [3.41, 2.51, 12.57], [1.12, 11.87, 13.26], [3.83, 5.08, 13.26], [1.52, 3.88, 13.97], [3.44, 10.66, 13.97], [3.44, 7.92, 14.09], [1.52, 1.14, 14.09], [3.83, 13.5, 14.79], [1.12, 6.72, 14.79], [3.44, 2.54, 15.4], [1.52, 9.32, 15.4], [0.0, 11.1, 15.72], [0.0, 4.32, 15.72], [2.48, 0.92, 15.72], [2.48, 7.71, 15.72], [1.52, 12.88, 16.04], [3.44, 6.09, 16.04], [1.12, 1.91, 16.64], [3.83, 8.7, 16.64], [1.52, 7.49, 17.35], [3.44, 0.71, 17.35], [3.44, 11.54, 17.47], [1.52, 4.75, 17.47], [3.83, 3.55, 18.18], [1.12, 10.33, 18.18], [3.44, 6.15, 18.78], [1.52, 12.94, 18.78], [0.0, 1.14, 19.1], [0.0, 7.93, 19.1], [2.48, 4.54, 19.1], [2.48, 11.32, 19.1], [1.52, 2.92, 19.42], [3.44, 9.7, 19.42], [1.12, 5.52, 20.03], [3.83, 12.31, 20.03], [1.52, 11.11, 20.74], [3.44, 4.32, 20.74], [3.44, 1.58, 20.86], [1.52, 8.36, 20.86], [3.83, 7.16, 21.56], [1.12, 0.38, 21.56], [3.66, 9.76, 22.0], [1.29, 2.97, 22.0], [0.03, 4.99, 22.37], [4.92, 11.78, 22.37], [2.55, 8.29, 22.47], [2.4, 1.51, 22.48], [1.55, 6.73, 22.98], [3.39, 13.51, 22.98], [1.31, 9.5, 23.24], [3.64, 2.71, 23.24], [1.5, 1.35, 24.13], [3.46, 8.14, 24.13], [3.65, 5.44, 24.45], [1.28, 12.22, 24.46], [3.69, 10.97, 24.52], [1.24, 4.2, 24.5], [3.45, 13.31, 25.88], [1.47, 6.54, 25.87], [0.37, 8.22, 27.25], [4.39, 1.45, 27.31], [2.49, 11.66, 25.77], [2.44, 4.89, 25.76], [1.56, 10.02, 26.05], [3.38, 3.25, 26.03], [1.33, 12.44, 27.13], [3.6, 5.67, 27.11], [1.26, 4.23, 27.17], [3.67, 11.01, 27.18], [2.0, 10.98, 40.79], [2.84, 9.63, 38.51], [1.2, 12.34, 36.26], [2.01, 10.98, 34.03], [2.81, 9.63, 31.79], [1.13, 9.62, 29.52], [2.0, 0.13, 40.79], [2.84, 12.34, 38.51], [1.2, 1.48, 36.26], [2.02, 0.12, 34.04], [2.83, 12.34, 31.79], [1.09, 12.33, 29.53], [4.48, 12.34, 40.79], [0.36, 10.98, 38.51], [3.67, 0.13, 36.26], [4.49, 12.34, 34.04], [0.35, 10.98, 31.79], [3.57, 10.96, 29.52], [2.0, 2.84, 40.79], [2.84, 1.48, 38.51], [1.2, 4.2, 36.26], [2.02, 2.85, 34.03], [2.79, 1.48, 31.81], [1.18, 1.47, 29.49], [4.48, 1.49, 40.79], [0.36, 0.13, 38.51], [3.67, 2.84, 36.26], [4.5, 1.49, 34.02], [0.34, 0.13, 31.8], [3.6, 0.11, 29.55], [2.0, 5.56, 40.79], [2.84, 4.2, 38.51], [1.2, 6.91, 36.26], [2.01, 5.55, 34.04], [2.83, 4.2, 31.79], [1.09, 4.18, 29.52], [4.48, 4.2, 40.79], [0.36, 2.84, 38.51], [3.67, 5.56, 36.26], [4.48, 4.2, 34.04], [0.34, 2.84, 31.79], [3.59, 2.85, 29.53], [2.0, 8.27, 40.79], [2.84, 6.91, 38.51], [1.2, 9.63, 36.26], [2.03, 8.27, 34.02], [2.81, 6.91, 31.8], [1.15, 6.9, 29.54], [4.48, 6.91, 40.79], [0.36, 5.55, 38.51], [3.67, 8.27, 36.26], [4.5, 6.91, 34.03], [0.35, 5.55, 31.79], [3.58, 5.56, 29.53], [4.48, 9.63, 40.79], [0.36, 8.27, 38.51], [3.67, 10.98, 36.26], [4.5, 9.63, 34.03], [0.32, 8.27, 31.8], [3.61, 8.26, 29.49]], "largest_force_eV_per_A": 0.034}, "notes_on_the_results": {"warnings": ["AgTaF₆'s bare levels, and so the dipole, are those of its partly filled plane, and may be far from a real surface's. So may the line-up, where the crystals hardly bond.", "The joined cell has rearranged, moving an atom of Ag in AgTaF₆ by 1.5 Å, and another search could end elsewhere."]}, "run_times": ["structure search with the learned potential PET-MAD and D3 (156 atoms): 446 s on 16 vCPUs (AMD EPYC).", "r²SCAN+rVV10 potentials and edges of a bulk crystal in our DFT code (16 atoms): 7 s on 16 vCPUs (AMD EPYC).", "HSE06 band edges of a bulk crystal in our DFT code (16 atoms): 9 s on 16 vCPUs (AMD EPYC).", "r²SCAN+rVV10 relaxation of a slab in our DFT code, 3 runs (60 to 156 atoms): 81 to 770 s each on 16 vCPUs (AMD EPYC).", "r²SCAN+rVV10 single point of a slab in our DFT code (156 atoms): 374 s on 60 vCPUs (Intel Xeon).", "r²SCAN+rVV10 single point of a slab in our DFT code, 2 runs (60 to 96 atoms): 102 to 147 s each on 16 vCPUs (AMD EPYC)."]}